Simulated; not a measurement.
{"formula": "AuGa5Te8", "space_group": "P-42m", "property": "band gap", "method": {"name": "HSE06, without phonons or spin–orbit coupling, but for the values that name the coupling", "program": "dft", "known_error": "In our tests on 27 semiconductors to which it gave under 1 eV, HSE06 missed the measured gap by 0.2 eV on average."}, "notes": ["The change that spin–orbit coupling makes to the gap is from HSE06 made self-consistent with it.", "In our tests on 16 gaps under 4 eV, HSE06 with the coupling was 0.2 eV narrower than measured on average, and it can be 1 eV narrower in an ionic crystal."], "caution": "The crystal's structure or ground state is in some doubt; see the notes after the results.", "structure": {"cell": {"a": 5.917, "c": 12.151}, "sites": [["Au", "1a", 0, 0, 0], ["Ga", "1b", 0.5, 0.5, 0.5], ["Ga", "4m", 0, 0.5, 0.2492], ["Te", "4n", 0.23, 0.23, 0.3867], ["Te", "4n", 0.2715, 0.2715, 0.8783]], "relaxed_in": "r²SCAN+rVV10", "starting_structure": "a guess, made by putting other elements into a structure that a learned potential had relaxed, and scaling its cell"}, "values": {"band_gap_eV": 0.93, "gap_type": "indirect", "valence_top_at": "A", "conduction_bottom_at": "Γ", "least_direct_gap_eV": 0.99, "least_direct_gap_at": "Γ", "band_gap_with_spin_orbit_eV": 0.73, "gap_type_with_spin_orbit": "indirect, but nearly direct", "least_direct_gap_with_spin_orbit_eV": 0.76}, "ground_state": {"method": "r²SCAN+rVV10", "program": "dft", "energy_above_hull_meV_per_atom": 9, "band_gap_eV": 0.53, "band_gap_with_spin_orbit_eV": 0.42, "magnetic_order": "none"}, "notes_on_the_results": {"notes": ["The coupling changes the ground state's gap by at most a third, and on average narrows its direct gaps by under a third of the least one, so the bands are taken not to be inverted by it.", "The remaining notes are on the crystal's structure and ground state.", "Another structure of this formula, one built by analogy with a form of AgIn₅Te₈, in space group C2, lies 5 meV per atom below the crystal."]}, "run_times": {"this_property": ["HSE06 single point with band energies, 3 runs (14 atoms): from 37 s (8 k-points, bands at 5 k-points) to 62 s (75 k-points, bands at 6 k-points) on 16 vCPUs (AMD EPYC), summing to 2.4 min.", "HSE06+SOC single point (14 atoms, 32 k-points): 2.4 min on 32 vCPUs (AMD EPYC).", "Together these used 1.9 vCPU-hours."]}}